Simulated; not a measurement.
{"subject": "Diffusion of H as an interstitial along the Σ5 (210)[001] symmetric tilt boundary of TiN (rock salt)", "series": ["Interstitials diffusing along the Σ5 (210)[001] symmetric tilt boundary of TiN (rock salt), in which the moving element changes", "Diffusion of H as an interstitial along grain boundaries of TiN (rock salt), in which the boundary changes"], "method": "Plane-wave PAW r²SCAN, at a cutoff of 510 eV, with no spin–orbit coupling, zero-point energy, tunnelling or entropy. The periodic cell has 208 sites and one defect, 8.5 Å from its images. Its size is fixed, as are the atoms at its second boundary, 13.3 Å away. The perfect crystal's cell has 128 sites, and meshes that are about as dense. A learned potential proposed the defect's forms and the hops between them, some of several atoms at once, within about 4.5 Å of the boundary. An optimiser of ours then relaxed on r²SCAN's forces the forms that might be lowest, and the forms and saddles of the lowest routes, aiming at 0.03 eV/Å, on 5 k-points and with a Gaussian smearing of 0.25 eV. Those runs had no spin. Hops in which atoms pass from site to site in a ring round the cell were left out. Each relaxed hop was traced from end to end, in steps that move no atom by more than about 0.7 Å, so a short one may have no points but its ends and its top. No frequencies were calculated. Each energy is a single point on 28 k-points, with a search for lower electronic states, extrapolated from a smearing of 0.15 eV. There the program solves a few k-points and interpolates to the rest, and the search's trials take a coarser mesh. The other methods are such single points on r²SCAN's deciding structures, on 28 k-points, scaled to their own volume of TiN: PBEsol (480 eV, lengths × 0.9931) and RPBE (480 eV, lengths × 1.01). Lengths, charges and moments are r²SCAN's. A route is a chain of hops that carries H on without end, at least partly along the named direction, and its migration barrier is its highest point over that defect's lowest form. Each migration barrier counts from the lowest state in its own cell, so where the boundary binds the mover it can have a higher one than the crystal and still carry more.", "known_errors": "In random cases without a gap, a second search, twice as hard and on another potential, changed the easiest direction's value by 0.03 eV on average (2% of the mean value), and by over 0.1 eV in 4 of 32, and the other direction's by 0.02 eV on average (1% of the mean value), and by over 0.1 eV in 3 of 32. In tests, mostly of metals' grain boundaries, a new search in a cell of about twice the area changed the easiest direction's value by 0.15 eV on average (8% of the mean value), and by over 0.1 eV in 7 of 12, and the other direction's by 0.13 eV on average (6% of the mean value), and by over 0.1 eV in 3 of 11. One ordered boundary or interface at 0 K isn't a real one, which is more disordered and has many routes.", "lab_check": "Too few measurements could be compared to pass or fail our migration barriers in conducting compounds. The mean error of r²SCAN was 1.56 eV for 3 loosely measured activation energies of guests in films of TiN (205% of their size, with all of ours too high). Such measurements disagree widely, and a film may have open gaps between its grains.", "clean_boundary": {"method": "r²SCAN", "crystal": "rock salt", "sigma": 5, "disorientation_deg": 36.87, "energy_J_m2": 1.81, "excess_volume_A": 0.96, "work_of_separation_J_m2": 2.73, "roomiest_hole_radius_A": 2.38, "roomiest_hole_radius_in_the_bulk_A": 1.83, "repeat_in_coincidence_cells": 1, "found_by": "A search of 659 trials on interatomic potentials, ranked by the learned PET-MAD, varied the grains' slide, the boundary's number of atoms and its repeat, at the crystal's composition. r²SCAN relaxed the lowest candidates, and this is the lowest of those that ended soundly, or the simplest that ties with it."}, "in_the_perfect_crystal": [{"defect": "H as an interstitial", "searched": {"PET-MAD": {"starts": 22, "forms": 2, "paths": 23}, "r²SCAN": {"forms": 2, "paths": 3}}, "forms": [{"form": "A", "H": {"neighbours_A": {"Ti": [1.79, 1.79, 1.79, 1.8], "N": [1.95, 1.96, 1.96, 1.96]}, "next_atom_beyond_those_A": 3.5, "Voronoi_volume_A3": 5.6, "Bader_charge_e": -0.38}, "over_the_lowest_form_eV": {"r²SCAN": 0.0}}, {"form": "B", "H": {"neighbours_A": {"N": [1.04]}, "next_atom_beyond_those_A": 1.92, "Voronoi_volume_A3": 6.2, "Bader_charge_e": 0.19}, "over_the_lowest_form_eV": {"r²SCAN": 0.12}}], "main_hops": [{"hop": 1, "between_forms": ["B", "B"], "atoms_that_move_A": [["H", 1.15]], "H_at_the_top": {"neighbours_A": {"N": [1.03]}, "next_atom_beyond_those_A": 1.82, "Voronoi_volume_A3": 6.4, "Bader_charge_e": 0.21}, "top_over_its_two_ends_eV": {"r²SCAN": [0.17, 0.17]}, "top_over_the_lowest_form_eV": {"r²SCAN": 0.29}}, {"hop": 2, "between_forms": ["B", "A"], "atoms_that_move_A": [["H", 0.84]], "H_at_the_top": {"neighbours_A": {"N": [1.34]}, "next_atom_beyond_those_A": 1.78, "Voronoi_volume_A3": 5.9, "Bader_charge_e": -0.13}, "top_over_its_two_ends_eV": {"r²SCAN": [0.32, 0.44]}, "top_over_the_lowest_form_eV": {"r²SCAN": 0.44}}], "lowest_route_in_any_direction": {"hops_in_a_repeat": 4, "repeat_A": 3.0, "highest_hop": 2, "migration_barrier_eV": {"r²SCAN": 0.44, "PBEsol": 0.32, "RPBE": 0.37}}}], "at_the_boundary": [{"defect": "H as an interstitial", "searched": {"PET-MAD": {"starts": 65, "forms": 20, "paths": 327}, "r²SCAN": {"forms": 3, "paths": 8, "further_tops_looked_at": 9}}, "forms": [{"form": "A", "H": {"height_A": 0.47, "neighbours_A": {"Ti": [1.82, 1.91]}, "next_atom_beyond_those_A": 2.45, "Voronoi_volume_A3": 13.8, "Bader_charge_e": -0.56}, "over_the_lowest_form_eV": {"r²SCAN": 0.0}}], "main_hops": [{"hop": 1, "between_forms": ["A", "A"], "atoms_that_move_A": [["H", 2.32]], "H_at_the_top": {"height_A": 0.0, "neighbours_A": {"Ti": [2.35, 2.35, 2.51, 2.52], "N": [2.42, 2.42, 2.57, 2.57]}, "next_atom_beyond_those_A": 2.98, "Voronoi_volume_A3": 14.1, "Bader_charge_e": -0.56}, "top_over_its_two_ends_eV": {"r²SCAN": [0.72, 0.72]}, "top_over_the_lowest_form_eV": {"r²SCAN": 0.72}}, {"hop": 2, "between_forms": ["A", "A"], "atoms_that_move_A": [["H", 2.32]], "H_at_the_top": {"height_A": 0.0, "neighbours_A": {"Ti": [2.34, 2.35, 2.53, 2.54], "N": [2.42, 2.42, 2.58, 2.58]}, "next_atom_beyond_those_A": 2.96, "Voronoi_volume_A3": 14.1, "Bader_charge_e": -0.56}, "top_over_its_two_ends_eV": {"r²SCAN": [0.72, 0.72]}, "top_over_the_lowest_form_eV": {"r²SCAN": 0.72}}, {"hop": 3, "between_forms": ["A", "A"], "atoms_that_move_A": [["H", 4.83]], "H_at_the_top": {"height_A": 0.37, "neighbours_A": {"N": [1.03]}, "next_atom_beyond_those_A": 1.78, "Voronoi_volume_A3": 8.6, "Bader_charge_e": 0.22}, "top_over_its_two_ends_eV": {"r²SCAN": [2.92, 2.92]}, "top_over_the_lowest_form_eV": {"r²SCAN": 2.92}}], "lowest_route_along_[001]": {"hops_in_a_repeat": 2, "repeat_A": {"[001]": 4.23, "[1-20]": 0.0}, "highest_hop": 1, "migration_barrier_eV": {"r²SCAN": 0.72, "PBEsol": 0.58, "RPBE": 0.69}}, "lowest_route_along_[1-20]": {"hops_in_a_repeat": 2, "repeat_A": {"[001]": 2.12, "[1-20]": 4.73}, "highest_hop": 3, "migration_barrier_eV": {"r²SCAN": 2.92, "PBEsol": 2.59, "RPBE": 2.5}}}], "result": {"in the perfect crystal": {"migration_barrier_eV": {"r²SCAN": 0.44, "PBEsol": 0.32, "RPBE": 0.37}}, "along [001]": {"migration_barrier_eV": {"r²SCAN": 0.72, "PBEsol": 0.58, "RPBE": 0.69}}, "along [1-20]": {"migration_barrier_eV": {"r²SCAN": 2.92, "PBEsol": 2.59, "RPBE": 2.5}}, "segregation_energy_eV_negative_if_bound": {"r²SCAN": -2.79, "PBEsol": -2.53, "RPBE": -2.49}, "easiest_top_over_the_lowest_state_in_the_perfect_crystal_eV": {"r²SCAN": -2.07, "PBEsol": -1.95, "RPBE": -1.81}, "easiest_direction_less_the_perfect_crystal_eV": {"r²SCAN": 0.28, "PBEsol": 0.26, "RPBE": 0.32}, "agreement": "The methods agree on the sign. In r²SCAN, PBEsol and RPBE the migration barrier is higher along the boundary. They span 0.06 eV, or 19% of the largest.", "with_the_segregation_energy_counted": {"about": "That difference plus the segregation energy is the change in the activation energy of the flux that this defect carries, while it's dilute and in equilibrium with the perfect crystal. A strongly bound one soon fills its sites, and then gains less. Another defect may carry more.", "easiest_direction_less_the_perfect_crystal_eV": {"r²SCAN": -2.51, "PBEsol": -2.27, "RPBE": -2.18}, "agreement": "The methods agree on the sign. In r²SCAN, PBEsol and RPBE that flux has a lower activation energy along the boundary. They span 0.33 eV, or 13% of the largest."}, "log10_rates": {"about": "The common logarithm of (kT/h) exp(−E/kT), per second, with that migration barrier as E. The prefactor is assumed, and entropies and correlation are left out, so it may be off by a few powers of ten. It's for a defect that is already there.", "at_100_C": {"easiest direction": {"r²SCAN": 3.2, "PBEsol": 5.1, "RPBE": 3.6, "spread": 1.9}, "perfect crystal": {"r²SCAN": 6.9, "PBEsol": 8.6, "RPBE": 7.9, "spread": 1.7}}, "at_400_C": {"easiest direction": {"r²SCAN": 7.8, "PBEsol": 8.8, "RPBE": 8.0, "spread": 1.0}, "perfect crystal": {"r²SCAN": 9.9, "PBEsol": 10.8, "RPBE": 10.4, "spread": 0.9}}}}, "structures": {"of": "H as an interstitial, at the boundary, relaxed in r²SCAN", "cell_A": [[8.4644, 0.0, 0.0], [0.0, 9.4634, 0.0], [0.0, 0.0, 26.5286]], "boundary_at_z_A": 13.26, "symbols": "N Ti N N Ti N N Ti N N Ti N N Ti N N Ti N N Ti N N Ti N Ti Ti N N Ti N Ti Ti N N Ti N Ti Ti N Ti N N Ti Ti N Ti N N Ti N Ti Ti N N Ti N Ti Ti N N Ti N Ti Ti N Ti N N Ti Ti Ti Ti N N Ti N Ti Ti N N Ti N Ti Ti N Ti N N Ti Ti N Ti N N Ti N Ti Ti N N Ti N Ti Ti N N Ti N Ti Ti N Ti N N Ti Ti Ti Ti N N Ti N Ti Ti N N Ti N Ti Ti N Ti N N Ti Ti N Ti N N Ti N Ti Ti N N Ti N Ti Ti N N Ti N Ti Ti N Ti N N Ti Ti Ti Ti N N Ti N Ti Ti N N Ti N Ti Ti N Ti N N Ti Ti N Ti N N Ti N Ti Ti N N Ti N Ti Ti N N Ti N Ti Ti N Ti N N Ti Ti H", "lowest_form_A": [[0.0, 4.19, 0.98], [2.12, 4.11, 1.01], [2.12, 2.37, 1.88], [0.0, 2.37, 24.65], [0.0, 4.11, 25.52], [2.12, 4.19, 25.55], [4.23, 4.19, 0.98], [6.35, 4.11, 1.01], [6.35, 2.37, 1.88], [4.23, 2.37, 24.65], [4.23, 4.11, 25.52], [6.35, 4.19, 25.55], [2.12, 8.93, 0.98], [4.23, 8.84, 1.01], [4.23, 7.1, 1.88], [2.12, 7.1, 24.65], [2.12, 8.84, 25.52], [4.23, 8.93, 25.55], [6.35, 8.93, 0.98], [8.46, 8.84, 1.01], [8.46, 7.1, 1.88], [6.35, 7.1, 24.65], [6.35, 8.84, 25.52], [8.46, 8.93, 25.55], [0.0, 2.42, 2.04], [2.11, 0.56, 2.77], [0.0, 0.47, 2.81], [-0.0, 3.32, 3.78], [2.12, 3.34, 3.82], [2.12, 1.42, 4.73], [-0.0, 1.38, 4.74], [-0.0, 4.24, 5.66], [2.12, 4.25, 5.72], [-0.0, 2.35, 6.63], [2.12, 2.35, 6.63], [2.11, 0.46, 7.54], [-0.0, 0.46, 7.59], [-0.0, 3.32, 8.51], [2.11, 3.29, 8.53], [2.08, 1.37, 9.44], [-0.0, 1.38, 9.46], [-0.0, 4.24, 10.41], [2.13, 4.16, 10.48], [-0.0, 2.36, 11.29], [2.12, 2.34, 11.36], [2.12, 0.61, 12.25], [-0.0, 0.51, 12.28], [2.11, 0.57, 14.25], [-0.0, 0.66, 14.28], [-0.0, 2.38, 15.2], [2.11, 2.33, 15.32], [-0.0, 4.19, 16.05], [2.11, 4.28, 16.08], [2.12, 1.43, 17.06], [-0.0, 1.41, 17.1], [-0.0, 3.33, 18.0], [2.12, 3.36, 18.02], [2.12, 0.5, 18.93], [-0.0, 0.49, 18.99], [2.12, 2.38, 19.9], [-0.0, 2.38, 19.9], [-0.0, 4.27, 20.81], [2.12, 4.26, 20.87], [2.12, 1.4, 21.78], [-0.0, 1.43, 21.8], [0.0, 3.35, 22.71], [2.12, 3.33, 22.74], [2.12, 0.48, 23.72], [-0.0, 0.57, 23.76], [2.12, 2.42, 24.48], [4.23, 2.42, 2.04], [6.35, 0.56, 2.77], [4.23, 0.47, 2.81], [4.23, 3.32, 3.78], [6.35, 3.34, 3.82], [6.35, 1.42, 4.73], [4.23, 1.38, 4.75], [4.23, 4.24, 5.66], [6.35, 4.25, 5.72], [4.23, 2.35, 6.63], [6.34, 2.35, 6.63], [6.35, 0.46, 7.54], [4.23, 0.47, 7.6], [4.23, 3.32, 8.51], [6.35, 3.29, 8.53], [6.38, 1.37, 9.44], [4.23, 1.39, 9.48], [4.23, 4.24, 10.46], [6.33, 4.16, 10.48], [4.23, 2.29, 11.2], [6.34, 2.34, 11.36], [6.34, 0.61, 12.25], [4.23, 0.53, 12.28], [6.35, 0.57, 14.25], [4.23, 0.65, 14.28], [4.23, 2.38, 15.15], [6.35, 2.33, 15.32], [4.23, 4.19, 16.04], [6.35, 4.28, 16.08], [6.35, 1.43, 17.06], [4.23, 1.41, 17.09], [4.23, 3.33, 18.0], [6.35, 3.36, 18.02], [6.35, 0.5, 18.93], [4.23, 0.49, 18.99], [6.35, 2.38, 19.9], [4.23, 2.38, 19.9], [4.23, 4.27, 20.81], [6.35, 4.26, 20.87], [6.35, 1.4, 21.78], [4.23, 1.43, 21.8], [4.23, 3.35, 22.71], [6.35, 3.33, 22.74], [6.35, 0.48, 23.72], [4.23, 0.57, 23.76], [6.35, 2.42, 24.48], [2.12, 7.15, 2.04], [4.23, 5.3, 2.77], [2.12, 5.2, 2.81], [2.12, 8.05, 3.78], [4.23, 8.07, 3.82], [4.23, 6.15, 4.73], [2.12, 6.11, 4.74], [2.12, 8.97, 5.66], [4.23, 8.98, 5.72], [2.12, 7.08, 6.63], [4.23, 7.08, 6.63], [4.23, 5.19, 7.55], [2.11, 5.2, 7.6], [2.12, 8.06, 8.52], [4.23, 8.02, 8.54], [4.23, 6.11, 9.44], [2.11, 6.12, 9.48], [2.11, 8.97, 10.46], [4.23, 8.88, 10.5], [2.08, 7.02, 11.23], [4.23, 7.07, 11.38], [4.23, 5.35, 12.25], [2.12, 5.24, 12.28], [4.23, 5.3, 14.25], [2.11, 5.38, 14.28], [2.11, 7.12, 15.15], [4.23, 7.07, 15.31], [2.12, 8.92, 16.04], [4.23, 9.01, 16.07], [4.23, 6.16, 17.05], [2.12, 6.14, 17.09], [2.12, 8.06, 18.0], [4.23, 8.09, 18.01], [4.23, 5.24, 18.93], [2.11, 5.22, 18.99], [4.23, 7.11, 19.9], [2.12, 7.11, 19.9], [2.12, 9.0, 20.81], [4.23, 8.99, 20.87], [4.23, 6.13, 21.78], [2.12, 6.17, 21.8], [2.12, 8.08, 22.71], [4.23, 8.06, 22.74], [4.23, 5.21, 23.72], [2.12, 5.3, 23.76], [4.23, 7.16, 24.48], [6.35, 7.15, 2.04], [8.46, 5.29, 2.77], [6.35, 5.2, 2.81], [6.35, 8.05, 3.78], [8.46, 8.07, 3.82], [8.46, 6.15, 4.72], [6.35, 6.11, 4.74], [6.35, 8.97, 5.66], [8.46, 8.98, 5.71], [6.35, 7.08, 6.63], [8.46, 7.08, 6.62], [8.46, 5.18, 7.54], [6.35, 5.2, 7.6], [6.34, 8.06, 8.52], [8.46, 8.02, 8.53], [8.46, 6.1, 9.43], [6.35, 6.12, 9.48], [6.35, 8.97, 10.46], [8.46, 8.91, 10.5], [6.38, 7.02, 11.23], [8.46, 7.05, 11.37], [8.46, 5.22, 12.28], [6.34, 5.24, 12.28], [8.46, 5.32, 14.28], [6.35, 5.38, 14.28], [6.35, 7.12, 15.15], [8.46, 7.07, 15.31], [6.35, 8.92, 16.04], [8.46, 9.02, 16.07], [8.46, 6.16, 17.06], [6.34, 6.14, 17.09], [6.35, 8.06, 18.0], [8.46, 8.1, 18.01], [8.46, 5.24, 18.93], [6.35, 5.22, 18.99], [8.46, 7.11, 19.9], [6.35, 7.11, 19.9], [6.35, 9.0, 20.81], [8.46, 8.99, 20.87], [8.46, 6.13, 21.79], [6.35, 6.17, 21.8], [6.35, 8.08, 22.71], [8.46, 8.06, 22.74], [8.46, 5.21, 23.72], [6.35, 5.3, 23.76], [8.46, 7.16, 24.48], [-0.0, 3.38, 12.79]], "top_of_the_easiest_route_A": [[0.0, 4.19, 0.98], [2.12, 4.11, 1.01], [2.12, 2.37, 1.88], [0.0, 2.37, 24.65], [0.0, 4.11, 25.52], [2.12, 4.19, 25.55], [4.23, 4.19, 0.98], [6.35, 4.11, 1.01], [6.35, 2.37, 1.88], [4.23, 2.37, 24.65], [4.23, 4.11, 25.52], [6.35, 4.19, 25.55], [2.12, 8.93, 0.98], [4.23, 8.84, 1.01], [4.23, 7.1, 1.88], [2.12, 7.1, 24.65], [2.12, 8.84, 25.52], [4.23, 8.93, 25.55], [6.35, 8.93, 0.98], [8.46, 8.84, 1.01], [8.46, 7.1, 1.88], [6.35, 7.1, 24.65], [6.35, 8.84, 25.52], [8.46, 8.93, 25.55], [-0.0, 2.42, 2.05], [2.11, 0.56, 2.77], [-0.0, 0.47, 2.81], [-0.01, 3.32, 3.79], [2.11, 3.34, 3.82], [2.11, 1.42, 4.73], [-0.01, 1.38, 4.74], [-0.01, 4.24, 5.66], [2.1, 4.26, 5.72], [-0.02, 2.36, 6.64], [2.1, 2.36, 6.64], [2.1, 0.47, 7.55], [-0.02, 0.48, 7.6], [-0.02, 3.34, 8.54], [2.09, 3.3, 8.54], [2.06, 1.39, 9.45], [-0.02, 1.41, 9.5], [-0.03, 4.26, 10.45], [2.1, 4.16, 10.5], [-0.08, 2.35, 11.31], [2.09, 2.36, 11.39], [2.1, 0.63, 12.25], [-0.02, 0.52, 12.28], [2.13, 0.55, 14.25], [0.02, 0.63, 14.28], [0.06, 2.35, 15.22], [2.13, 2.31, 15.32], [0.03, 4.18, 16.05], [2.14, 4.26, 16.07], [2.14, 1.41, 17.06], [0.0, 1.38, 17.09], [0.02, 3.31, 18.0], [2.14, 3.34, 18.02], [2.13, 0.48, 18.93], [0.02, 0.47, 18.99], [2.13, 2.37, 19.9], [0.02, 2.37, 19.9], [0.01, 4.26, 20.81], [2.13, 4.25, 20.86], [2.13, 1.39, 21.78], [0.01, 1.42, 21.8], [0.01, 3.34, 22.71], [2.12, 3.33, 22.74], [2.12, 0.47, 23.72], [0.0, 0.56, 23.76], [2.12, 2.42, 24.48], [4.23, 2.42, 2.05], [6.34, 0.56, 2.77], [4.23, 0.47, 2.81], [4.22, 3.32, 3.79], [6.34, 3.34, 3.82], [6.34, 1.42, 4.73], [4.22, 1.38, 4.75], [4.22, 4.24, 5.67], [6.34, 4.26, 5.72], [4.22, 2.36, 6.63], [6.33, 2.37, 6.63], [6.33, 0.47, 7.54], [4.21, 0.48, 7.6], [4.21, 3.34, 8.51], [6.33, 3.3, 8.53], [6.35, 1.38, 9.43], [4.21, 1.4, 9.47], [4.2, 4.26, 10.46], [6.31, 4.18, 10.47], [4.21, 2.31, 11.2], [6.28, 2.34, 11.3], [6.33, 0.63, 12.24], [4.22, 0.55, 12.28], [6.36, 0.52, 14.25], [4.24, 0.63, 14.28], [4.26, 2.36, 15.14], [6.42, 2.36, 15.22], [4.25, 4.17, 16.03], [6.37, 4.26, 16.08], [6.37, 1.41, 17.03], [4.28, 1.39, 17.08], [4.26, 3.31, 17.99], [6.36, 3.34, 17.99], [6.36, 0.48, 18.93], [4.25, 0.47, 18.98], [6.36, 2.37, 19.89], [4.24, 2.37, 19.89], [4.24, 4.26, 20.81], [6.36, 4.24, 20.86], [6.36, 1.39, 21.78], [4.24, 1.42, 21.8], [4.24, 3.34, 22.71], [6.35, 3.32, 22.74], [6.35, 0.47, 23.72], [4.24, 0.56, 23.76], [6.35, 2.42, 24.48], [2.11, 7.15, 2.04], [4.23, 5.3, 2.77], [2.11, 5.2, 2.81], [2.11, 8.06, 3.79], [4.22, 8.07, 3.82], [4.22, 6.16, 4.73], [2.11, 6.12, 4.75], [2.1, 8.98, 5.67], [4.22, 8.99, 5.72], [2.1, 7.1, 6.63], [4.22, 7.09, 6.63], [4.21, 5.2, 7.55], [2.09, 5.22, 7.6], [2.1, 8.07, 8.52], [4.21, 8.04, 8.53], [4.21, 6.12, 9.44], [2.09, 6.13, 9.48], [2.09, 8.99, 10.46], [4.21, 8.9, 10.49], [2.08, 7.03, 11.22], [4.21, 7.09, 11.38], [4.22, 5.36, 12.25], [2.1, 5.26, 12.29], [4.24, 5.27, 14.24], [2.12, 5.36, 14.28], [2.13, 7.1, 15.15], [4.27, 7.04, 15.3], [2.14, 8.91, 16.04], [4.25, 8.99, 16.06], [4.25, 6.14, 17.05], [2.14, 6.13, 17.09], [2.13, 8.04, 17.99], [4.25, 8.07, 18.01], [4.25, 5.22, 18.92], [2.13, 5.2, 18.98], [4.25, 7.1, 19.89], [2.13, 7.1, 19.9], [2.13, 8.99, 20.81], [4.24, 8.98, 20.86], [4.24, 6.12, 21.78], [2.12, 6.16, 21.8], [2.12, 8.08, 22.71], [4.24, 8.06, 22.74], [4.24, 5.2, 23.72], [2.12, 5.3, 23.76], [4.23, 7.15, 24.48], [6.35, 7.15, 2.04], [8.46, 5.3, 2.77], [6.34, 5.2, 2.81], [6.34, 8.05, 3.78], [8.46, 8.07, 3.82], [8.46, 6.15, 4.73], [6.34, 6.12, 4.74], [6.34, 8.98, 5.67], [8.45, 8.99, 5.72], [6.33, 7.09, 6.63], [8.45, 7.1, 6.63], [8.45, 5.2, 7.55], [6.34, 5.22, 7.6], [6.33, 8.07, 8.52], [8.45, 8.04, 8.54], [8.45, 6.12, 9.44], [6.33, 6.14, 9.47], [6.33, 8.99, 10.46], [8.45, 8.91, 10.51], [6.34, 7.05, 11.22], [8.44, 7.07, 11.38], [8.42, 5.29, 12.27], [6.31, 5.3, 12.25], [8.5, 5.31, 14.27], [6.38, 5.3, 14.26], [6.36, 7.07, 15.15], [8.47, 7.05, 15.31], [6.36, 8.91, 16.02], [8.48, 9.0, 16.07], [8.48, 6.14, 17.06], [6.36, 6.12, 17.08], [6.36, 8.04, 17.99], [8.48, 8.08, 18.01], [8.48, 5.22, 18.93], [6.36, 5.2, 18.98], [8.48, 7.1, 19.9], [6.36, 7.1, 19.9], [6.36, 8.99, 20.81], [8.48, 8.98, 20.86], [8.47, 6.12, 21.78], [6.36, 6.16, 21.8], [6.35, 8.08, 22.71], [8.47, 8.06, 22.74], [8.47, 5.2, 23.72], [6.35, 5.3, 23.76], [8.47, 7.15, 24.48], [-1.06, 3.22, 13.26]]}, "run_times": ["search for forms and paths on the learned potential PET-MAD, 2 runs (129 to 209 atoms): 78 to 7,003 s each on 16 vCPUs (AMD EPYC, Intel Xeon).", "r²SCAN relaxations of forms, paths and saddles in the DFT code, 9 runs (209 atoms): 18 to 134 s each on one H100.", "force constants on the learned potential PET-MAD, from which DFT's optimiser starts, 7 runs (209 atoms): 49 to 123 s each on 8 vCPUs (AMD EPYC, Intel Xeon).", "search for forms and paths on the learned potential PET-MAD, 15 runs (129 to 209 atoms): 2 to 846 s each on 8 vCPUs (AMD EPYC, Intel Xeon).", "r²SCAN single point, with a search for lower electronic states, in the DFT code, 5 runs (129 to 209 atoms): 29 to 57 s each on one H100.", "PBEsol stresses of the perfect crystal, for its lattice, in the DFT code (2 atoms): 5 s on 16 vCPUs (AMD EPYC).", "PBEsol single point, with a search for lower electronic states, in the DFT code, 4 runs (129 to 209 atoms): 19 to 40 s each on one H100.", "RPBE stresses of the perfect crystal, for its lattice, in the DFT code (2 atoms): 5 s on 16 vCPUs (AMD EPYC).", "RPBE single point, with a search for lower electronic states, in the DFT code, 4 runs (129 to 209 atoms): 19 to 30 s each on one H100.", "r²SCAN single point, with a search for lower electronic states, in the DFT code, 2 runs (128 to 208 atoms): 316 to 851 s each on 16 vCPUs (AMD EPYC).", "PBEsol single point, with a search for lower electronic states, in the DFT code, 3 runs (128 to 208 atoms): 151 to 520 s each on 16 vCPUs (AMD EPYC).", "RPBE single point, with a search for lower electronic states, in the DFT code, 3 runs (128 to 208 atoms): 141 to 496 s each on 16 vCPUs (AMD EPYC, Intel Xeon).", "r²SCAN relaxations of forms, paths and saddles in the DFT code, 7 runs (129 atoms): 124 to 2,370 s each on 8 vCPUs (AMD EPYC, Intel Xeon).", "r²SCAN relaxations of forms, paths and saddles in the DFT code (129 atoms): 1,883 s on 32 vCPUs (Intel Xeon).", "r²SCAN single point, with a search for lower electronic states, in the DFT code, 3 runs (129 atoms): 26 to 35 s each on one H200."]}